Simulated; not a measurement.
{"property": "how strain changes a point defect's energies", "host": "silicon", "formula": "Si", "defect": "Ga on a site of Si paired with Sb on a site of Si", "symbol": "Ga_Si–Sb_Si", "method": "Plane-wave PAW DFT, in a supercell of 256 sites with one k-point away from Γ, Gaussian smearing of 0.01 eV and no symmetry, at 0 K and without vibrations, dispersion or spin–orbit coupling. Each charge starts from its own lowest site, structure and spin, which a search of many sites, rebonded shapes and random moves had found in r²SCAN and HSE06, without strain and with an older build. HSE06 relaxed the atoms to 0.005 eV/Å without strain, and to 0.01 at each strain of the series. DD-r²SCAN and r²SCAN each moved the atoms again, without strain. Each method has its own lattice and elastic constants, and its cutoff's middle is 390 eV in HSE06, 450 eV in DD-r²SCAN and 450 eV in r²SCAN. DD-r²SCAN is a dielectric-dependent global hybrid on r²SCAN, whose 8.5% of exact exchange is the inverse of r²SCAN's optical permittivity. G₀W₀ gives only the slope of the host's gap, on r²SCAN's orbitals and lattice and among 6×6×6 k-points, and warned that its gap or screening isn't converged. Each relaxed cell was searched for lower electronic states. A strained one starts from the unstrained structure and magnetic order, so another form may come lower under strain. Dipoles come from the stress less the perfect supercell's, averaged over the defect's own symmetry.", "known_error": "Against measurements, and as a share of their mean size, HSE06 missed the volumes of 12 dopants in Si, Ge, GaAs and diamond by 20% on average, the pressure shifts of 16 levels in Si, Ge, GaAs and InP by 19%, and the traceless dipoles of 6 defects in Si and diamond by 26%, with every clear sign right. Most of those levels' shifts are largely the band's own. No other host was checked, and so no oxide or nitride.", "definitions": "Strain and stress are positive in tension. The conventional cell's a lies along x and its b in the plane of x and y, and tensors are listed as xx, yy, zz, yz, xz and xy. The elastic dipole is minus the formation energy's slope in the strain, with the atoms' chemical potentials fixed. The relaxation volume is that energy's slope in the pressure, where 1 Å³ is 6.24 meV/GPa. It's the crystal's change of volume at a fixed number of sites. An atom's listed neighbours are only its nearest, and may leave out bonds that are over about a tenth longer. Under biaxial strain the crystal is a film on the named plane with a free face, and under uniaxial stress a bar along the named direction with free sides, both by linear elasticity. Slopes are for the printed orientation under each equivalent plane or direction. The series takes at each sign the one that lowers the energy most, as if the defect could turn.", "notes": [], "host_crystal": {"space_group": "Fd-3m", "a_b_c_Å": {"HSE06": [5.439, 5.439, 5.439], "DD-r²SCAN": [5.438, 5.438, 5.438], "r²SCAN": [5.444, 5.444, 5.444]}, "volume_per_atom_Å3": {"HSE06": 20.11, "DD-r²SCAN": 20.1, "r²SCAN": 20.17}, "bulk_modulus_GPa": {"HSE06": 98, "DD-r²SCAN": 99, "r²SCAN": 97}, "elastic_constants_in_HSE06_GPa": {"C11": 169, "C12": 63, "C44": 81}, "band_gap_eV": {"HSE06": 1.14, "DD-r²SCAN": 1.13, "r²SCAN": 0.77}, "gap_under_pressure_meV_per_GPa": {"HSE06": -17.8, "DD-r²SCAN": -17.0, "r²SCAN": -17.7, "G₀W₀": -15.4}}, "states": [{"charge": 0, "net_spin_μB": 0, "structure_in_HSE06": {"point_group_within_0.04_Å": "3m", "in_words": "One Sb has 3 Si at 2.54 Å and 1 Ga at 2.60 Å, and lies on a site of Si, which in the perfect crystal has 4 neighbours at a mean 2.35 Å. One Ga has 3 Si at 2.37 Å and 1 Sb at 2.60 Å, and lies 0.26 Å from a site of Si, which in the perfect crystal has 4 neighbours at a mean 2.35 Å.", "nearest_atoms_Å": ["Ga -0.75 0.75 0.75", "Sb 0.75 -0.75 -0.75", "Si 0.80 2.01 2.01", "Si -2.02 2.01 -0.80", "Si -2.01 -0.80 2.01", "Si -0.69 -2.23 -2.23", "Si 2.23 0.69 -2.23", "Si 2.23 -2.23 0.69"]}, "Bader_charges_and_volumes_in_HSE06": "Sb -0.39 e and 30.5 Å³; Ga +0.27 e and 18.2 Å³", "elastic_dipole_eV": {"HSE06": [8.9, 8.9, 8.9, -0.2, 0.2, 0.2], "DD-r²SCAN": [8.7, 8.7, 8.7, -0.2, 0.2, 0.2], "r²SCAN": [8.6, 8.6, 8.6, -0.1, 0.1, 0.1]}, "relaxation_volume_Å3": {"HSE06": 14.5, "DD-r²SCAN": 14.1, "r²SCAN": 14.2}, "slopes_of_the_formation_energy": {"meV_per_%_of_biaxial_strain": {"(0 0 1), (0 1 0), (1 0 0)": {"HSE06": -111, "DD-r²SCAN": -110, "r²SCAN": -109}}, "meV_per_%_of_strain_under_uniaxial_stress": {"[1 1 0], [1 0 1], [0 1 -1]": {"HSE06": -54, "DD-r²SCAN": -53, "r²SCAN": -53}, "[1 -1 0], [1 0 -1], [0 1 1]": {"HSE06": -50, "DD-r²SCAN": -50, "r²SCAN": -49}}}}], "agreement_of_the_methods": "Each of the defect's volumes and slopes has 3 methods. Of the 4 that aren't close to zero, they agree on every sign, and their range is a median 2% of the largest size.", "series_in_HSE06": {"hydrostatic_pressure": {"volume_change_%": [-1.5, 0.0, 1.5], "pressure_GPa": [1.52, 0.0, -1.42], "band_gap_eV": [1.109, 1.136, 1.162], "charge_0": {"change_in_formation_energy_meV": [134, 0, -131], "mean_distance_from_Sb_to_its_3_nearest_Si_Å": [2.53, 2.541, 2.552], "mean_distance_from_Ga_to_its_3_nearest_Si_Å": [2.354, 2.366, 2.378]}}, "biaxial_strain_on_(0 0 1)_unless_another_is_named": {"strain_%": [-2.0, -1.0, 0.0, 1.0, 2.0], "stress_GPa": [-3.92, -1.9, 0.0, 1.8, 3.49], "volume_change_per_unit_strain": 1.26, "band_gap_eV": [0.89, 1.015, 1.136, 0.965, 0.799], "charge_0": {"change_in_formation_energy_meV": [222, 111, 0, -112, -223], "mean_distance_from_Sb_to_its_3_nearest_Si_Å": [2.523, 2.532, 2.541, 2.551, 2.56], "mean_distance_from_Ga_to_its_3_nearest_Si_Å": [2.347, 2.356, 2.366, 2.376, 2.386]}}, "uniaxial_stress_along_[1 1 0]_unless_another_is_named": {"strain_%": [-1.0, 0.0, 1.0], "stress_GPa": [-1.76, 0.0, 1.7], "volume_change_per_unit_strain": 0.59, "band_gap_eV": [1.027, 1.136, 1.048], "charge_0": {"direction": ["[1 -1 0]", null, "[1 1 0]"], "change_in_formation_energy_meV": [50, 0, -54], "mean_distance_from_Sb_to_its_3_nearest_Si_Å": [2.538, 2.541, 2.547], "mean_distance_from_Ga_to_its_3_nearest_Si_Å": [2.363, 2.366, 2.372]}}}, "run_times": ["HSE06 relaxation and search for lower states of the perfect supercell, in the DFT code (256 atoms): 30 s on one H200.", "HSE06 relaxation and search for lower states, in the DFT code (256 atoms): 39 s on one H100.", "HSE06 relaxations and searches for lower states under strain of the perfect supercell, in the DFT code, 2 runs (256 atoms): 59 to 105 s each on one H100.", "HSE06 relaxations and searches for lower states under strain of the perfect supercell, in the DFT code, 2 runs (256 atoms): 61 to 65 s each on one H200.", "HSE06 relaxations and searches for lower states under strain, in the DFT code (256 atoms): 249 s on one H100.", "DD-r²SCAN relaxation and search for lower states of the perfect supercell, in the DFT code (256 atoms): 47 s on one H200.", "DD-r²SCAN relaxation and search for lower states, in the DFT code (256 atoms): 50 s on one H100.", "r²SCAN relaxation and search for lower states of the perfect supercell, in the DFT code (256 atoms): 158 s on 16 vCPUs (AMD EPYC).", "r²SCAN relaxation and search for lower states, in the DFT code (256 atoms): 238 s on 16 vCPUs (AMD EPYC 9755)."]}